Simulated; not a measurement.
{"material": "I-43d Bi₄Si₃O₁₂(100) on I4₁/a CaMoO₄(001)", "family": "junctions of semiconductors and insulators", "design": {"substrate": "CaMoO4", "film": "Bi4Si3O12", "fit": 1}, "method": "One abrupt interface between two stoichiometric slabs in vacuum, at 0 K, with the film strained to the substrate. Indices are on the axes of each space group's standard setting. Each crystal was relaxed beforehand in r²SCAN+rVV10 in VASP. The learned potential PET-MAD ranked its faces and endings, and with D3 chose the arrangement, and but for magnetic metals and some other magnets set the film's thinning and inner displacements and each slab's far face, which DFT holds as they are. r²SCAN+rVV10 in our DFT code (PAW, 480 eV, dipole correction) relaxed up to 6 Å on each side of the interface, and the same atoms of each slab alone, for up to three pairs of endings. The values are those of the pair with the highest work of separation less the cost of its two cuts, which is the potential's less what the bare slabs gain in DFT. That pair's bare film is then compared, by its shape, with a table, made once beforehand, of the substrates that this library's calculations relaxed for the same cut of its face. Here the most like of them lies clearly above the lowest in a cell that tiles this one, of those with no more paired anions. So the film is also started from that lowest slab, strained to fit, and relaxed and run in the same way as the search's. It ends 0.25 J/m² lower, so the work of separation, the film's bare levels and the dipole are that film's. The field that carries the film's band edges to the interface in the joined cell is still fitted with the search's own film. Band edges are those of the unstrained bulk crystals in HSE06, plus any spin–orbit shift, lined up by the atoms' potentials in each slab's middle, and followed to the interface along any field there. The spin–orbit shifts of Bi₄Si₃O₁₂ are HSE06's own, on that build. They're how far the whole zone's edges move, against the mean potential, when the coupling is turned on. The spin–orbit shifts of CaMoO₄ are from r²SCAN in VASP.", "check_against_measurements": {"summary": "The valence offsets were compared with published measurements on 103 pairs, whatever face was measured, and the conduction offsets on 40, many of them derived from measured gaps. They were 0.91 and 0.93 eV off (root mean square). Half of the valence offsets were within 0.38 eV, but 19 missed by over 1 eV, and the worst by 3.9 eV. Sorted afterwards, those with a face that is said to be made neutral by a partly filled plane, or with a warning of a field, did no better than predicting no change, and those with a gap of over 6 eV were about 1.2 eV off. The work and the dipole are unchecked. About a fifth of the library was added after this comparison: most of its magnets, ordered alloys and semimetals, every crystal of over 24 atoms, and those with Pr, Nd or a noble gas.", "properties": {"valence offset": {"bar": "missed, with a mean error in a change of 0.92 eV, against a bar of 0.35 and 1.76 for predicting no change", "least_change_taken_as_resolved": "0.95 eV"}, "conduction offset": {"bar": "missed, with a mean error in a change of 0.70 eV, against a bar of 0.35 and 1.42 for predicting no change", "least_change_taken_as_resolved": "0.95 eV"}}}, "known_limit": "Our DFT code often warns that a k-mesh, which is shifted off Γ, lacks the crystal's symmetry. For 107 bulk crystals with that warning, the HSE06 gaps were within 0.1 eV of VASP's. Its effect on the slabs is untested.", "warnings": ["Only those faces of Bi₄Si₃O₁₂ that have small cells were tried, so it may have one of lower energy.", "Nothing tests how far the two crystals would react in time, or whether this interface could be grown. Other faces, endings or oxygen contents can give very different values."], "caution": "Some of these results are doubtful; see the notes after them.", "substrate": {"formula": "CaMoO4", "space_group": "I4_1/a", "lattice_lengths_A": [5.209, 5.209, 11.305], "face": "(001)", "cells_in_the_ending": 1, "outer_planes_before_relaxing": "O₂, CaMo at 1.0 Å, O₂ at 1.9 Å, O₂ at 2.8 Å", "on_the_relaxed_bare_face": "each element's outermost atom lies at a depth of 0.0 Å for O, 1.0 Å for Mo and 1.0 Å for Ca", "hse06_gap_eV": 4.82, "r2scan_rvv10_gap_without_spin_orbit_coupling_eV": 3.75, "spin_orbit_coupling_included": true, "bare_ionisation_energy_eV": 8.49, "bare_electron_affinity_eV": 3.67}, "film": {"formula": "Bi4Si3O12", "space_group": "I-43d", "lattice_lengths_A": [10.239, 10.239, 10.239], "face": "(100)", "cells_in_the_ending": 1, "outer_planes_before_relaxing": "O, O at 0.6 Å, Si at 1.2 Å, O₃ at 1.7 Å (the cut goes through a plane of Si₂, and leaves it partly filled, with Si)", "on_the_relaxed_bare_face": "each element's outermost atom lies at a depth of 0.0 Å for O, 1.1 Å for Si and 1.4 Å for Bi", "note": "The lattice lengths are the unstrained crystal's, and the bare levels the strained film's.", "hse06_gap_eV": 4.69, "r2scan_rvv10_gap_without_spin_orbit_coupling_eV": 4.54, "spin_orbit_coupling_included": true, "bare_ionisation_energy_eV": 7.49, "bare_electron_affinity_eV": 2.8}, "fit": "1 cell of Bi₄Si₃O₁₂(100) on 4 of CaMoO₄(001), with [010] along [100], in 108.5 Å² and 320 atoms; the film is strained by +1.8% and +1.8% in the plane and −0.5% along its normal", "values": {"valence_offset_eV": 0.69, "conduction_offset_eV": 0.57, "work_of_separation_J_per_m2": 0.56, "shortest_distance_across_A": 2.18, "interface_dipole_eV": -0.31, "alignment": "staggered (type II), with the lower conduction edge in CaMoO₄ and the higher valence edge in Bi₄Si₃O₁₂"}, "standard_errors": {}, "definitions": {"valence_offset_eV": "The film's valence edge less the substrate's.", "conduction_offset_eV": "The film's conduction edge less the substrate's.", "work_of_separation_J_per_m2": "The energy to part the interface into two relaxed slabs, with the film still strained.", "shortest_distance_across_A": "The shortest distance between an atom of the substrate and one of the film.", "interface_dipole_eV": "How far joining raises the film's levels against the substrate's, from where a common vacuum level puts them."}, "search": ["the learned potential PET-MAD, with D3's dispersion, relaxed 32 placings, and has a work of separation of 0.77 J/m² for this one, against its own bare slabs", "CaMoO₄ ends, before relaxing and in one cell of its face, in O₂, CaMo at 1.0 Å, O₂ at 1.9 Å, O₂ at 2.8 Å", "Bi₄Si₃O₁₂ ends, before relaxing and in one cell of its face, in O, O at 0.6 Å, Si at 1.2 Å, O₃ at 1.7 Å (the cut goes through a plane of Si₂, and leaves it partly filled, with Si)"], "other_endings": [], "bonding": "shortest distance across 2.18 Å (Bi–O, the film's atom first); contacts within 1.17 times their covalent radii and 0.7 Å of both atoms' shortest: Bi–O 3.7 per nm² at 2.18–2.46 Å, O–Ca 2.8 per nm² at 2.26–2.62 Å, O–Mo 2.8 per nm² at 2.32–2.36 Å", "structure": {"cell_A": [[10.418, 0.0, 0.0], [0.0, 10.418, 0.0], [0.0, 0.0, 56.0]], "symbols": "O O Ca Mo O O O O Ca Mo O O O O Ca Mo O O O O Ca Mo O O O O Ca Mo O O O O Ca Mo O O O O Ca Mo O O O O Ca Mo O O O O Ca Mo O O O O Ca Mo O O O O Ca Mo O O O O Ca Mo O O O O Ca Mo O O O O Ca Mo O O O O Ca Mo O O O O Ca Mo O O O O Ca Mo O O O O Ca Mo O O O O Ca Mo O O O O Ca Mo O O O O Ca Mo O O O O Ca Mo O O O O Ca Mo O O O O Ca Mo O O O O Ca Mo O O O O Ca Mo O O O O Ca Mo O O O O Ca Mo O O O O Si O O O Bi Bi O Si O O Bi Bi O O O O Si Si O O O O Bi Bi O O Si O O Bi Bi O O O O Si Si O O O O Bi Bi O O Si O O Bi Bi O O O O Si Si O O O O Bi Bi O O Si O O Bi Bi O O O O Si Si O O O O Bi Bi O O Si O O Bi Bi O O O O Si Si O O O O Bi Bi O O Si O O Bi Bi O O O O Si Si O O O O Bi Bi O O Si O O Bi Bi O O O O Si Si O O O O Bi Bi O O Si O Bi Bi O O O Si O O", "substrate_atoms": 168, "positions_from_the_learned_potential_A": [[0.88, 4.06, 7.53], [4.33, 1.16, 7.53], [2.6, 2.6, 8.55], [10.41, 0.0, 8.5], [3.92, 4.32, 9.4], [1.28, 0.89, 9.41], [1.26, 3.45, 10.34], [3.96, 1.76, 10.34], [2.6, 0.0, 11.28], [10.42, 2.6, 11.28], [4.41, 3.85, 12.25], [0.8, 1.36, 12.25], [3.4, 1.34, 13.16], [1.81, 3.87, 13.16], [0.0, 0.0, 14.13], [2.6, 2.6, 14.13], [1.34, 1.81, 15.1], [3.87, 3.4, 15.1], [3.87, 0.8, 15.99], [1.34, 4.41, 15.99], [0.0, 2.6, 16.96], [2.6, 0.0, 16.96], [1.81, 1.26, 17.93], [3.4, 3.95, 17.93], [0.8, 3.95, 18.82], [4.41, 1.26, 18.82], [2.6, 2.6, 19.78], [0.0, 0.0, 19.78], [3.95, 4.41, 20.75], [1.26, 0.8, 20.75], [1.22, 3.38, 21.62], [3.93, 1.87, 21.7], [2.59, 0.03, 22.63], [10.38, 2.58, 22.6], [4.53, 3.9, 23.7], [0.64, 1.25, 23.54], [3.41, 1.37, 24.5], [1.81, 3.68, 24.3], [10.3, 10.3, 25.44], [2.5, 2.52, 25.52], [1.34, 1.47, 26.25], [3.78, 2.79, 26.79], [0.88, 9.27, 7.53], [4.33, 6.37, 7.53], [2.6, 7.81, 8.55], [10.41, 5.21, 8.5], [3.92, 9.53, 9.4], [1.28, 6.1, 9.41], [1.26, 8.66, 10.34], [3.96, 6.97, 10.34], [2.6, 5.21, 11.28], [10.42, 7.81, 11.28], [4.41, 9.06, 12.25], [0.8, 6.57, 12.25], [3.4, 6.55, 13.16], [1.81, 9.08, 13.16], [0.0, 5.21, 14.13], [2.6, 7.81, 14.13], [1.34, 7.01, 15.1], [3.87, 8.61, 15.1], [3.87, 6.01, 15.99], [1.34, 9.62, 15.99], [0.0, 7.81, 16.96], [2.6, 5.21, 16.96], [1.81, 6.47, 17.93], [3.4, 9.16, 17.93], [0.8, 9.16, 18.82], [4.41, 6.47, 18.82], [2.6, 7.81, 19.78], [0.0, 5.21, 19.78], [3.95, 9.62, 20.75], [1.26, 6.01, 20.75], [1.24, 8.63, 21.64], [4.01, 7.01, 21.62], [2.65, 5.16, 22.6], [0.02, 7.8, 22.61], [4.46, 9.14, 23.52], [0.83, 6.49, 23.49], [3.51, 6.68, 24.26], [1.79, 9.07, 24.39], [0.12, 5.1, 25.22], [2.68, 7.84, 25.37], [1.2, 7.26, 26.23], [3.74, 8.89, 26.26], [6.08, 4.06, 7.53], [9.54, 1.16, 7.53], [7.81, 2.6, 8.55], [5.21, 0.0, 8.5], [9.13, 4.32, 9.4], [6.49, 0.89, 9.41], [6.46, 3.45, 10.34], [9.16, 1.76, 10.34], [7.81, 0.0, 11.28], [5.21, 2.6, 11.28], [9.62, 3.85, 12.25], [6.01, 1.36, 12.25], [8.61, 1.34, 13.16], [7.01, 3.87, 13.16], [5.21, 0.0, 14.13], [7.81, 2.6, 14.13], [6.55, 1.81, 15.1], [9.08, 3.4, 15.1], [9.08, 0.8, 15.99], [6.55, 4.41, 15.99], [5.21, 2.6, 16.96], [7.81, 0.0, 16.96], [7.01, 1.26, 17.93], [8.61, 3.95, 17.93], [6.01, 3.95, 18.82], [9.62, 1.26, 18.82], [7.81, 2.6, 19.78], [5.21, 0.0, 19.78], [9.16, 4.41, 20.75], [6.47, 0.8, 20.75], [6.51, 3.41, 21.77], [9.1, 1.79, 21.66], [7.78, 10.39, 22.66], [5.22, 2.61, 22.69], [9.51, 3.8, 23.57], [6.02, 1.31, 23.6], [8.5, 1.27, 24.83], [6.76, 3.4, 25.44], [5.18, 0.04, 25.38], [7.91, 2.29, 26.13], [6.64, 1.26, 27.1], [9.13, 3.54, 26.56], [6.08, 9.27, 7.53], [9.54, 6.37, 7.53], [7.81, 7.81, 8.55], [5.21, 5.21, 8.5], [9.13, 9.53, 9.4], [6.49, 6.1, 9.41], [6.46, 8.66, 10.34], [9.16, 6.97, 10.34], [7.81, 5.21, 11.28], [5.21, 7.81, 11.28], [9.62, 9.06, 12.25], [6.01, 6.57, 12.25], [8.61, 6.55, 13.16], [7.01, 9.08, 13.16], [5.21, 5.21, 14.13], [7.81, 7.81, 14.13], [6.55, 7.01, 15.1], [9.08, 8.61, 15.1], [9.08, 6.01, 15.99], [6.55, 9.62, 15.99], [5.21, 7.81, 16.96], [7.81, 5.21, 16.96], [7.01, 6.47, 17.93], [8.61, 9.16, 17.93], [6.01, 9.16, 18.82], [9.62, 6.47, 18.82], [7.81, 7.81, 19.78], [5.21, 5.21, 19.78], [9.16, 9.62, 20.75], [6.47, 6.01, 20.75], [6.5, 8.57, 21.71], [9.17, 7.02, 21.64], [7.86, 5.26, 22.59], [5.22, 7.79, 22.66], [9.55, 9.0, 23.61], [6.1, 6.55, 23.64], [8.66, 6.43, 24.58], [6.97, 9.09, 24.64], [5.17, 5.36, 25.54], [7.82, 7.74, 25.48], [6.67, 6.93, 26.51], [9.01, 8.53, 26.52], [6.01, 8.87, 48.47], [7.67, 6.63, 48.39], [7.16, 8.03, 47.76], [6.47, 1.11, 47.32], [3.58, 1.35, 47.22], [6.33, 7.36, 46.42], [4.33, 8.6, 46.94], [6.43, 5.27, 47.2], [8.36, 8.93, 47.02], [5.07, 1.35, 46.55], [8.2, 4.47, 46.59], [2.07, 8.36, 46.57], [1.72, 1.71, 45.84], [8.28, 0.48, 46.27], [10.13, 2.76, 45.93], [0.35, 10.41, 46.13], [4.96, 10.33, 45.64], [5.26, 2.69, 45.66], [1.21, 9.14, 45.5], [9.1, 3.9, 45.39], [4.24, 7.8, 44.81], [5.68, 5.33, 44.96], [9.88, 5.2, 44.7], [0.3, 8.09, 44.62], [1.55, 5.73, 44.49], [8.58, 7.5, 44.56], [2.15, 10.07, 44.43], [8.12, 3.26, 44.23], [5.06, 6.58, 44.1], [8.17, 9.68, 44.16], [1.89, 3.59, 44.06], [4.29, 10.04, 43.58], [5.92, 3.25, 43.76], [6.37, 1.02, 43.35], [3.66, 1.75, 43.43], [3.87, 5.87, 43.2], [6.32, 7.22, 43.24], [2.48, 2.68, 42.83], [7.63, 0.13, 42.84], [1.11, 6.02, 42.46], [9.03, 7.17, 42.46], [1.26, 1.77, 42.23], [8.88, 1.0, 42.23], [9.4, 3.11, 42.01], [0.74, 10.08, 42.0], [3.05, 3.61, 41.63], [7.08, 9.58, 41.63], [10.28, 6.6, 41.57], [2.84, 9.79, 41.51], [7.29, 3.41, 41.52], [6.8, 7.47, 41.14], [3.34, 5.72, 41.14], [4.69, 7.99, 40.91], [5.45, 5.2, 40.91], [9.7, 5.35, 40.69], [0.43, 7.84, 40.68], [6.37, 4.0, 40.3], [3.77, 9.19, 40.3], [9.63, 2.6, 39.91], [0.51, 0.17, 39.9], [4.65, 0.01, 39.7], [5.48, 2.76, 39.7], [6.79, 0.51, 39.46], [3.35, 2.27, 39.46], [7.27, 4.63, 39.1], [2.87, 8.56, 39.09], [10.28, 1.39, 39.02], [3.1, 4.39, 38.96], [7.03, 8.8, 38.96], [9.4, 4.88, 38.59], [0.74, 8.32, 38.59], [1.23, 6.18, 38.35], [8.9, 7.01, 38.35], [9.06, 0.73, 38.15], [1.07, 2.04, 38.14], [7.67, 7.9, 37.75], [2.47, 5.29, 37.75], [6.31, 0.82, 37.37], [3.82, 1.96, 37.37], [6.47, 6.98, 37.13], [3.67, 6.21, 37.14], [4.19, 8.32, 36.91], [5.95, 4.87, 36.91], [8.26, 8.82, 36.54], [1.87, 4.37, 36.54], [5.07, 1.39, 36.48], [8.05, 4.58, 36.42], [2.08, 8.62, 36.42], [1.59, 2.26, 36.05], [8.55, 0.51, 36.04], [9.9, 2.78, 35.82], [0.24, 10.41, 35.82], [4.49, 0.14, 35.59], [5.64, 2.63, 35.59], [1.16, 9.21, 35.21], [8.98, 3.99, 35.21], [4.42, 7.81, 34.81], [5.72, 5.38, 34.81], [9.86, 5.22, 34.6], [0.27, 7.97, 34.6], [1.58, 5.71, 34.37], [8.56, 7.48, 34.37], [2.07, 9.84, 34.0], [8.07, 3.35, 34.0], [5.07, 6.6, 33.93], [8.31, 9.6, 33.86], [1.82, 3.59, 33.86], [4.19, 10.09, 33.49], [5.95, 3.11, 33.49], [6.44, 0.98, 33.26], [3.69, 1.8, 33.26], [3.87, 5.93, 33.06], [6.28, 7.24, 33.02], [2.46, 2.69, 32.64], [7.67, 0.07, 32.65], [1.15, 6.18, 32.31], [8.96, 7.11, 32.31], [1.22, 1.79, 32.07], [8.9, 0.97, 32.08], [9.35, 3.09, 31.95], [0.8, 10.13, 31.73], [3.02, 3.57, 31.37], [7.07, 9.6, 31.42], [10.25, 6.58, 31.45], [2.98, 10.05, 31.25], [7.28, 3.49, 31.44], [6.73, 7.48, 30.98], [3.35, 5.73, 30.91], [4.66, 8.06, 30.71], [5.52, 5.26, 30.69], [9.76, 5.22, 30.71], [0.19, 7.85, 30.5], [6.5, 4.08, 30.12], [3.83, 9.31, 30.04], [9.16, 2.52, 29.7], [0.31, 0.18, 29.66], [4.83, 10.39, 29.3], [5.66, 2.76, 29.55], [6.73, 0.91, 29.25], [3.18, 2.47, 29.0], [7.47, 4.68, 28.99], [2.77, 8.72, 28.99], [10.21, 1.5, 28.84], [3.33, 4.54, 28.84], [9.62, 4.5, 28.66], [0.83, 8.23, 28.47], [1.43, 6.18, 28.68], [9.35, 1.07, 27.55], [1.0, 2.61, 28.77], [2.47, 5.37, 27.66], [3.54, 6.23, 26.84], [1.6, 4.35, 26.77]], "relaxed_positions_A": [[0.88, 4.06, 7.53], [4.33, 1.16, 7.53], [2.6, 2.6, 8.55], [10.41, 0.0, 8.5], [3.92, 4.32, 9.4], [1.28, 0.89, 9.41], [1.26, 3.45, 10.34], [3.96, 1.76, 10.34], [2.6, 0.0, 11.28], [10.42, 2.6, 11.28], [4.41, 3.85, 12.25], [0.8, 1.36, 12.25], [3.4, 1.34, 13.16], [1.81, 3.87, 13.16], [0.0, 0.0, 14.13], [2.6, 2.6, 14.13], [1.34, 1.81, 15.1], [3.87, 3.4, 15.1], [3.87, 0.8, 15.99], [1.34, 4.41, 15.99], [0.0, 2.6, 16.96], [2.6, 0.0, 16.96], [1.81, 1.26, 17.93], [3.4, 3.95, 17.93], [0.8, 3.95, 18.82], [4.41, 1.26, 18.82], [2.6, 2.6, 19.78], [0.0, 0.0, 19.78], [3.95, 4.41, 20.75], [1.26, 0.8, 20.75], [1.22, 3.38, 21.6], [3.93, 1.86, 21.69], [2.59, 0.02, 22.62], [10.38, 2.58, 22.59], [4.52, 3.89, 23.71], [0.63, 1.23, 23.52], [3.4, 1.36, 24.48], [1.79, 3.66, 24.27], [10.29, 10.29, 25.42], [2.48, 2.52, 25.51], [1.31, 1.47, 26.23], [3.78, 2.71, 26.8], [0.88, 9.27, 7.53], [4.33, 6.37, 7.53], [2.6, 7.81, 8.55], [10.41, 5.21, 8.5], [3.92, 9.53, 9.4], [1.28, 6.1, 9.41], [1.26, 8.66, 10.34], [3.96, 6.97, 10.34], [2.6, 5.21, 11.28], [10.42, 7.81, 11.28], [4.41, 9.06, 12.25], [0.8, 6.57, 12.25], [3.4, 6.55, 13.16], [1.81, 9.08, 13.16], [0.0, 5.21, 14.13], [2.6, 7.81, 14.13], [1.34, 7.01, 15.1], [3.87, 8.61, 15.1], [3.87, 6.01, 15.99], [1.34, 9.62, 15.99], [0.0, 7.81, 16.96], [2.6, 5.21, 16.96], [1.81, 6.47, 17.93], [3.4, 9.16, 17.93], [0.8, 9.16, 18.82], [4.41, 6.47, 18.82], [2.6, 7.81, 19.78], [0.0, 5.21, 19.78], [3.95, 9.62, 20.75], [1.26, 6.01, 20.75], [1.23, 8.63, 21.63], [4.01, 7.01, 21.61], [2.64, 5.16, 22.59], [0.02, 7.8, 22.61], [4.45, 9.14, 23.52], [0.84, 6.49, 23.48], [3.52, 6.68, 24.23], [1.77, 9.05, 24.35], [0.13, 5.09, 25.21], [2.67, 7.83, 25.34], [1.19, 7.25, 26.2], [3.7, 8.9, 26.25], [6.08, 4.06, 7.53], [9.54, 1.16, 7.53], [7.81, 2.6, 8.55], [5.21, 0.0, 8.5], [9.13, 4.32, 9.4], [6.49, 0.89, 9.41], [6.46, 3.45, 10.34], [9.16, 1.76, 10.34], [7.81, 0.0, 11.28], [5.21, 2.6, 11.28], [9.62, 3.85, 12.25], [6.01, 1.36, 12.25], [8.61, 1.34, 13.16], [7.01, 3.87, 13.16], [5.21, 0.0, 14.13], [7.81, 2.6, 14.13], [6.55, 1.81, 15.1], [9.08, 3.4, 15.1], [9.08, 0.8, 15.99], [6.55, 4.41, 15.99], [5.21, 2.6, 16.96], [7.81, 0.0, 16.96], [7.01, 1.26, 17.93], [8.61, 3.95, 17.93], [6.01, 3.95, 18.82], [9.62, 1.26, 18.82], [7.81, 2.6, 19.78], [5.21, 0.0, 19.78], [9.16, 4.41, 20.75], [6.47, 0.8, 20.75], [6.5, 3.41, 21.77], [9.1, 1.79, 21.65], [7.78, 10.39, 22.65], [5.21, 2.6, 22.69], [9.51, 3.8, 23.56], [6.01, 1.31, 23.59], [8.49, 1.27, 24.81], [6.77, 3.41, 25.4], [5.16, 0.05, 25.38], [7.91, 2.3, 26.11], [6.64, 1.27, 27.09], [9.13, 3.55, 26.55], [6.08, 9.27, 7.53], [9.54, 6.37, 7.53], [7.81, 7.81, 8.55], [5.21, 5.21, 8.5], [9.13, 9.53, 9.4], [6.49, 6.1, 9.41], [6.46, 8.66, 10.34], [9.16, 6.97, 10.34], [7.81, 5.21, 11.28], [5.21, 7.81, 11.28], [9.62, 9.06, 12.25], [6.01, 6.57, 12.25], [8.61, 6.55, 13.16], [7.01, 9.08, 13.16], [5.21, 5.21, 14.13], [7.81, 7.81, 14.13], [6.55, 7.01, 15.1], [9.08, 8.61, 15.1], [9.08, 6.01, 15.99], [6.55, 9.62, 15.99], [5.21, 7.81, 16.96], [7.81, 5.21, 16.96], [7.01, 6.47, 17.93], [8.61, 9.16, 17.93], [6.01, 9.16, 18.82], [9.62, 6.47, 18.82], [7.81, 7.81, 19.78], [5.21, 5.21, 19.78], [9.16, 9.62, 20.75], [6.47, 6.01, 20.75], [6.49, 8.58, 21.7], [9.17, 7.01, 21.64], [7.86, 5.25, 22.58], [5.21, 7.79, 22.66], [9.54, 8.99, 23.61], [6.1, 6.56, 23.63], [8.67, 6.43, 24.54], [6.96, 9.1, 24.62], [5.18, 5.36, 25.52], [7.82, 7.74, 25.44], [6.67, 6.93, 26.48], [9.0, 8.52, 26.49], [6.01, 8.88, 48.45], [7.67, 6.64, 48.37], [7.16, 8.04, 47.73], [6.47, 1.12, 47.3], [3.58, 1.36, 47.2], [6.33, 7.37, 46.4], [4.32, 8.61, 46.91], [6.43, 5.28, 47.17], [8.35, 8.94, 47.0], [5.06, 1.36, 46.53], [8.2, 4.48, 46.57], [2.07, 8.37, 46.55], [1.71, 1.72, 45.82], [8.28, 0.49, 46.25], [10.12, 2.77, 45.91], [0.34, 10.42, 46.11], [4.96, 10.34, 45.62], [5.26, 2.7, 45.64], [1.2, 9.15, 45.48], [9.1, 3.91, 45.37], [4.24, 7.81, 44.79], [5.68, 5.34, 44.94], [9.87, 5.21, 44.67], [0.3, 8.1, 44.59], [1.55, 5.74, 44.47], [8.58, 7.51, 44.54], [2.15, 10.08, 44.41], [8.12, 3.27, 44.2], [5.06, 6.59, 44.08], [8.16, 9.7, 44.14], [1.89, 3.6, 44.04], [4.28, 10.05, 43.56], [5.92, 3.26, 43.74], [6.37, 1.03, 43.33], [3.66, 1.76, 43.41], [3.86, 5.88, 43.18], [6.31, 7.23, 43.22], [2.48, 2.69, 42.8], [7.63, 0.14, 42.82], [1.1, 6.03, 42.44], [9.03, 7.18, 42.44], [1.25, 1.78, 42.21], [8.88, 1.01, 42.21], [9.4, 3.12, 41.98], [0.73, 10.09, 41.98], [3.05, 3.62, 41.61], [7.08, 9.59, 41.61], [10.28, 6.61, 41.55], [2.84, 9.8, 41.49], [7.29, 3.42, 41.49], [6.79, 7.48, 41.12], [3.34, 5.73, 41.12], [4.68, 8.0, 40.89], [5.45, 5.21, 40.89], [9.7, 5.36, 40.67], [0.43, 7.85, 40.66], [6.37, 4.01, 40.28], [3.76, 9.2, 40.28], [9.62, 2.61, 39.88], [0.51, 0.18, 39.88], [4.65, 0.02, 39.68], [5.48, 2.78, 39.68], [6.78, 0.52, 39.44], [3.35, 2.28, 39.44], [7.27, 4.64, 39.07], [2.86, 8.57, 39.07], [10.27, 1.4, 39.0], [3.1, 4.4, 38.93], [7.03, 8.81, 38.93], [9.39, 4.89, 38.57], [0.74, 8.33, 38.57], [1.23, 6.19, 38.33], [8.9, 7.02, 38.33], [9.06, 0.74, 38.12], [1.07, 2.05, 38.12], [7.66, 7.91, 37.73], [2.46, 5.3, 37.73], [6.31, 0.83, 37.35], [3.82, 1.97, 37.34], [6.46, 6.99, 37.11], [3.67, 6.22, 37.12], [4.19, 8.33, 36.89], [5.94, 4.88, 36.89], [8.26, 8.83, 36.51], [1.87, 4.38, 36.51], [5.07, 1.4, 36.46], [8.05, 4.59, 36.4], [2.08, 8.63, 36.4], [1.58, 2.27, 36.03], [8.55, 0.52, 36.02], [9.89, 2.79, 35.79], [0.24, 10.42, 35.79], [4.49, 0.15, 35.57], [5.64, 2.64, 35.57], [1.16, 9.22, 35.18], [8.97, 4.0, 35.18], [4.41, 7.82, 34.79], [5.72, 5.39, 34.79], [9.86, 5.23, 34.58], [0.27, 7.98, 34.58], [1.57, 5.72, 34.35], [8.56, 7.49, 34.35], [2.06, 9.85, 33.98], [8.07, 3.36, 33.98], [5.06, 6.61, 33.91], [8.31, 9.61, 33.84], [1.82, 3.6, 33.84], [4.18, 10.1, 33.47], [5.95, 3.12, 33.47], [6.44, 0.99, 33.23], [3.69, 1.81, 33.23], [3.87, 5.94, 33.04], [6.28, 7.25, 33.01], [2.46, 2.7, 32.61], [7.67, 0.08, 32.63], [1.14, 6.16, 32.29], [8.96, 7.13, 32.29], [1.22, 1.81, 32.04], [8.89, 0.99, 32.05], [9.35, 3.1, 31.93], [0.81, 10.15, 31.7], [3.03, 3.59, 31.36], [7.07, 9.61, 31.4], [10.24, 6.59, 31.43], [2.97, 10.07, 31.21], [7.29, 3.5, 31.42], [6.73, 7.5, 30.97], [3.36, 5.73, 30.89], [4.67, 8.09, 30.74], [5.52, 5.27, 30.68], [9.72, 5.24, 30.7], [0.2, 7.84, 30.47], [6.49, 4.09, 30.1], [3.83, 9.31, 30.02], [9.17, 2.53, 29.69], [0.33, 0.21, 29.63], [4.83, 10.38, 29.27], [5.65, 2.76, 29.56], [6.72, 0.92, 29.24], [3.17, 2.46, 28.98], [7.46, 4.67, 28.96], [2.8, 8.67, 28.98], [10.21, 1.52, 28.82], [3.35, 4.53, 28.8], [9.6, 4.51, 28.65], [0.86, 8.21, 28.44], [1.44, 6.16, 28.64], [9.33, 1.08, 27.54], [1.0, 2.63, 28.72], [2.49, 5.36, 27.63], [3.55, 6.23, 26.81], [1.66, 4.32, 26.71]], "largest_force_eV_per_A": 0.073}, "notes_on_the_results": {"warnings": ["Bi₄Si₃O₁₂'s bare levels, and so the dipole, are those of its partly filled plane, and may be far from a real surface's. So may the line-up, where the crystals hardly bond.", "Alone, the slab of Bi₄Si₃O₁₂ has rearranged, moving an atom of O by 1.7 Å. Its bare levels are that slab's, and the work is measured against it.", "The joined cell is the search's own, and wasn't started again from the lower bare film, so it may not be the lowest. A lower one would have a higher work, and could have another line-up and dipole.", "The comparison with measurements had each search's own bare slabs and joined cell, so it doesn't test a work that is found this way.", "The comparison with measurements had no search of the whole zone, and took every spin–orbit shift from r²SCAN, so it doesn't test how the edges of Bi₄Si₃O₁₂ are found here."]}, "run_times": ["structure search with the learned potential PET-MAD and D3 (320 atoms): 1,749 s on 16 vCPUs (AMD EPYC).", "r²SCAN+rVV10 potentials and edges of a bulk crystal in our DFT code, 2 runs (12 to 38 atoms): 6 to 25 s each on 16 vCPUs (AMD EPYC).", "HSE06 band edges of a bulk crystal in our DFT code (12 atoms): 10 s on 16 vCPUs (AMD EPYC).", "HSE06 band edges of a bulk crystal in our DFT code (38 atoms): 42 s on 60 vCPUs (AMD EPYC).", "r²SCAN+rVV10 relaxation of a slab in our DFT code, 3 runs (152 to 320 atoms): 258 to 1,104 s each on 16 vCPUs (Intel Xeon).", "r²SCAN+rVV10 single point of a slab in our DFT code, 3 runs (152 to 320 atoms): 82 to 399 s each on 16 vCPUs (Intel Xeon).", "r²SCAN+rVV10 relaxation of the film that starts from the table's slab in our DFT code (152 atoms): 230 s on 16 vCPUs (Intel Xeon).", "r²SCAN+rVV10 single point of the film that starts from the table's slab in our DFT code (152 atoms): 67 s on 16 vCPUs (Intel Xeon).", "HSE06 band edges of CaMoO₄, at listed points and over the zone, in our DFT code (12 atoms): 20 s on 16 vCPUs (AMD EPYC).", "HSE06 band edges of Bi₄Si₃O₁₂, at listed points and over the zone, in our DFT code (38 atoms): 83 s on 16 vCPUs (Intel Xeon).", "HSE06 band edges of Bi₄Si₃O₁₂ over the zone, without and with spin–orbit coupling, each started from r²SCAN, in our DFT code (38 atoms): 3,776 s on 16 vCPUs (Intel Xeon)."]}